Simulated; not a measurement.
{"series": "Adsorption of the fluoromethanes on hydroxylated monoclinic ZrO₂(-111), with 4.5 bridging OH per nm²", "what_changes": "the number of F", "about": "These values are gathered from the members' own records, and the series may have further members that aren't given here. A pair of members is compared in the methods that have both. The methods disagree on it if two put it in opposite orders, each by more than any stated margin, and it's otherwise too close to tell if one is within that margin. Signs are counted likewise. A percentage is null where the mean size is within the margin. Agreement between methods doesn't show that they're right.", "quantities": [{"quantity": "adsorption energy, in eV", "methods_and_checks": ["Plane-wave PAW DFT, with one adsorbate in a periodic slab's cell. A learned potential proposed the poses, r²SCAN+rVV10 relaxed the best, and the other functionals took its lowest structure, which they relaxed again on metals and left as it was elsewhere, so another form may be lower in them. Each value is for the lowest structure found in which the adsorbate stays whole, counted from the clean slab and the free adsorbate, and is negative for binding. A member that reacted in every start, or in effect in its lowest structure, is missing. Reactions weren't searched for and no barrier was calculated, so a member with no remark on a lower product may be only metastable too. Members can also differ in their cell, as each one's coverage shows, and unlike surfaces in their slab's thickness and in how fully they're ended."], "members": [{"member": "CH4", "note": "0.8 per nm²; C partly bonded to the surface's Zr at 3.19 Å; its class is unchecked against measurements", "r²SCAN+rVV10": -0.28, "rev-vdW-DF2": -0.21, "RPBE-D3": -0.24, "HSE06-D3": -0.31, "ωB97M-V": -0.3}, {"member": "CH3F", "note": "0.8 per nm²; F bonded to the surface's Zr at 2.42 Å; its class is unchecked against measurements", "r²SCAN+rVV10": -0.64, "rev-vdW-DF2": -0.52, "RPBE-D3": -0.43, "HSE06-D3": -0.58, "ωB97M-V": -0.66}, {"member": "CH2F2", "note": "0.8 per nm²; F bonded to the surface's Zr at 2.52 Å; its class is unchecked against measurements", "r²SCAN+rVV10": -0.67, "rev-vdW-DF2": -0.5, "RPBE-D3": -0.4, "HSE06-D3": -0.55, "ωB97M-V": -0.68}, {"member": "CHF3", "note": "0.8 per nm²; F bonded to the surface's Zr at 2.58 Å; its class is unchecked against measurements", "r²SCAN+rVV10": -0.62, "rev-vdW-DF2": -0.46, "RPBE-D3": -0.37, "HSE06-D3": -0.52, "ωB97M-V": -0.63}, {"member": "CF4", "note": "0.8 per nm²; F bonded to the surface's Zr at 2.68 Å; its class is unchecked against measurements", "r²SCAN+rVV10": -0.38, "rev-vdW-DF2": -0.24, "RPBE-D3": -0.15, "HSE06-D3": -0.27, "ωB97M-V": -0.37}], "agreement": {"margin": 0.05, "all methods": {"on_each_member's_sign": {"agree": 5, "disagree": 0}, "on_each_pair's_order": {"agree": 6, "disagree": 1, "too_close_to_tell": 3}}, "rev-vdW-DF2 against r²SCAN+rVV10": {"on_each_member's_sign": {"agree": 5, "disagree": 0}, "on_each_pair's_order": {"agree": 6, "disagree": 0, "too_close_to_tell": 4}, "mean_difference": 0.132, "mean_absolute_difference_as_percent_of_the_mean_size": 25.5, "mean_absolute_difference_in_changes_between_members_as_percent_of_their_mean_size": 23.1}, "RPBE-D3 against r²SCAN+rVV10": {"on_each_member's_sign": {"agree": 5, "disagree": 0}, "on_each_pair's_order": {"agree": 6, "disagree": 1, "too_close_to_tell": 3}, "mean_difference": 0.2, "mean_absolute_difference_as_percent_of_the_mean_size": 38.6, "mean_absolute_difference_in_changes_between_members_as_percent_of_their_mean_size": 48.1}, "HSE06-D3 against r²SCAN+rVV10": {"on_each_member's_sign": {"agree": 5, "disagree": 0}, "on_each_pair's_order": {"agree": 6, "disagree": 0, "too_close_to_tell": 4}, "mean_difference": 0.072, "mean_absolute_difference_as_percent_of_the_mean_size": 16.2, "mean_absolute_difference_in_changes_between_members_as_percent_of_their_mean_size": 33.7}, "ωB97M-V against r²SCAN+rVV10": {"on_each_member's_sign": {"agree": 5, "disagree": 0}, "on_each_pair's_order": {"agree": 7, "disagree": 0, "too_close_to_tell": 3}, "mean_difference": -0.01, "mean_absolute_difference_as_percent_of_the_mean_size": 2.7, "mean_absolute_difference_in_changes_between_members_as_percent_of_their_mean_size": 6.7}}}]}